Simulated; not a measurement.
{"material": "I4/mcm Ta₅Si₃(101) on Pmc2₁ AlGaN₂(100) [wurtzite (11-20)]", "family": "metals on semiconductors and insulators", "design": {"substrate": "AlGaN2", "film": "Ta5Si3", "fit": 1}, "method": "One abrupt interface between two stoichiometric slabs in vacuum, at 0 K, with the film strained to the substrate. Indices are on the axes of each space group's standard setting. Each crystal was relaxed beforehand in r²SCAN+rVV10 in VASP. The learned potential PET-MAD ranked its faces and endings, and with D3 chose the arrangement, and but for magnetic metals and some other magnets set the film's thinning and inner displacements and each slab's far face, which DFT holds as they are. r²SCAN+rVV10 in our DFT code (PAW, 480 eV, dipole correction) relaxed up to 6 Å on each side of the interface, and the same atoms of each slab alone, for up to three pairs of endings. The values are those of the pair with the highest work of separation less the cost of its two cuts, which is the potential's less what the bare slabs gain in DFT. Band edges are those of the unstrained bulk crystals in HSE06, plus any spin–orbit shift from r²SCAN in VASP, lined up by the atoms' potentials in each slab's middle, and followed to the interface along any field there.", "check_against_measurements": {"summary": "The barriers were compared with published measurements on 249 pairs, whatever face was measured and with a pair's two barriers related by its measured gap, and were 0.45 eV off for electrons and 0.53 for holes (root mean square), with the largest misses on wide gaps. Their differences between two substrates under one metal beat predicting none, though for electrons only narrowly without the gaps of over 5 eV, but those between two metals on one substrate didn't: they were 0.44 eV off against 0.38, though 70% of those measured at 0.2 eV or more had the right sign. The works were compared with those of 62 pairs, mostly from liquid drops on ceramics or glass and then raised by 28% (the median by which the solid metals' calculated surface energies exceed their liquids' measured surface tensions), and were 0.76 J/m² too high on average, most of all on nitrides, SiC and diamond, and their differences were worse than predicting none (1.04 against 0.54 J/m²). The dipole is unchecked. Where two metals' barriers were calculated to differ by 0.65 eV or more, the measured difference was typically a third of that, so a ranking of metals is the calculation's, and may not hold in real contacts. The 25 electron barriers that were calculated at 0.6 eV or less, with 1.5 eV or more for holes, were 0.5 eV too low on average. About a fifth of the library was added after this comparison: most of its magnets, ordered alloys and semimetals, every crystal of over 24 atoms, and those with Pr, Nd or a noble gas. Eleven electron barriers with those metals, seven of them Cr's, were then 0.77 eV off, or 0.43 without Cr on BN, which was 2.2 eV too low. Three more were stopped unfinished.", "properties": {"electron barrier": {"bar": "missed, with an error in a change of substrate of 0.63 eV, against a bar of 0.40 and 1.31 for predicting no change", "least_change_taken_as_resolved": "0.65 eV"}, "hole barrier": {"bar": "missed, with an error in a change of substrate of 0.80 eV, against a bar of 0.40 and 1.71 for predicting no change", "least_change_taken_as_resolved": "0.8 eV"}}, "failed": {"a barrier's change between two metals on one substrate": "an error of 0.44 eV, against a bar of 0.40 and 0.38 for predicting no change", "work of separation": "an error in a change of 1.04 J/m², against a bar of 0.45 and 0.54 for predicting no change"}}, "known_limit": "Against measurements of liquid metals on crystals with a gap, this method's works of separation did worse than predicting no change. They are those of ideal, clean faces, and can be many times the measured ones, above all on diamond, SiC and nitrides.", "warnings": ["Under this face, AlGaN₂'s ordered cell has planes with unlike shares of Ga and Al, where a random alloy's are alike. So its bare levels and the values belong to this ordering and ending, and needn't be the alloy's.", "AlGaN₂ is a small ordered cell, which stands for a crystal whose mixed atoms are usually disordered. Its gap and band edges may differ from a random one's by a few tenths of an eV.", "Nothing tests how far the two crystals would react in time, or whether this interface could be grown. Other faces, endings or oxygen contents can give very different values."], "substrate": {"formula": "AlGaN2", "space_group": "Pmc2_1", "lattice_lengths_A": [3.141, 5.435, 5.088], "face": "(100)", "cells_in_the_ending": 1, "outer_planes_before_relaxing": "Ga₂N₂, Al₂N₂ at 1.6 Å", "on_the_relaxed_bare_face": "each element's outermost atom lies at a depth of 0.0 Å for N, 0.2 Å for Ga and 1.5 Å for Al", "hse06_gap_eV": 4.39, "r2scan_rvv10_gap_without_spin_orbit_coupling_eV": 3.55, "spin_orbit_coupling_included": true, "bare_ionisation_energy_eV": 6.97, "bare_electron_affinity_eV": 2.58}, "film": {"formula": "Ta5Si3", "space_group": "I4/mcm", "lattice_lengths_A": [9.935, 9.935, 5.081], "face": "(101)", "cells_in_the_ending": 1, "outer_planes_before_relaxing": "Ta, TaSi at 0.5 Å, Ta₂Si at 0.8 Å, Si at 1.2 Å", "on_the_relaxed_bare_face": "each element's outermost atom lies at a depth of 0.0 Å for Ta and 0.3 Å for Si", "note": "The lattice lengths are the unstrained crystal's, and the bare levels the strained film's.", "bare_work_function_eV": 4.21}, "fit": "1 cell of Ta₅Si₃(101) on 2 of AlGaN₂(100), with [11-1] along [01-1], in 55.3 Å² and 144 atoms; the film is strained by +2.4% and −2.6% in the plane and +0.5% along its normal", "values": {"electron_barrier_eV": 1.85, "hole_barrier_eV": 2.54, "work_of_separation_J_per_m2": 2.84, "shortest_distance_across_A": 2.09, "interface_dipole_eV": -0.23}, "standard_errors": {"work_of_separation_J_per_m2": 0.07, "electron_barrier_eV": 0.21, "hole_barrier_eV": 0.21, "interface_dipole_eV": 0.35}, "definitions": {"electron_barrier_eV": "The substrate's conduction edge less the Fermi level.", "hole_barrier_eV": "The Fermi level less the substrate's valence edge.", "work_of_separation_J_per_m2": "The energy to part the interface into two relaxed slabs, with the film still strained.", "shortest_distance_across_A": "The shortest distance between an atom of the substrate and one of the film.", "interface_dipole_eV": "How far joining raises the film's levels against the substrate's, from where a common vacuum level puts them.", "standard_errors": "Rough allowances for tied endings, a field in a slab, charge in r²SCAN's bands or a semimetal's gap on the k-mesh. They aren't statistical, and leave out the method's own error."}, "search": ["the learned potential PET-MAD, with D3's dispersion, relaxed 96 placings of 6 pairs of endings, and has a work of separation of 3.19 J/m² for this one", "AlGaN₂ ends, before relaxing and in one cell of its face, in Ga₂N₂, Al₂N₂ at 1.6 Å", "Ta₅Si₃ ends, before relaxing and in one cell of its face, in Ta, TaSi at 0.5 Å, Ta₂Si at 0.8 Å, Si at 1.2 Å", "AlGaN₂'s indices are on its ordered cell's axes, and its (100) is the (11-20) face of its parent wurtzite"], "other_endings": ["in the same DFT with Ta₅Si₃ ending in Ta, Ta at 0.7 Å, TaSi at 1.2 Å, Ta₂Si at 1.5 Å, which ranks 0.13 J/m² behind: electron barrier 1.57 eV, hole barrier 2.82 eV, dipole −0.23 eV and work of separation 2.89 J/m², with a bare work function of 3.93 eV for Ta₅Si₃ and Ta–N nearest across (its joined cell's furthest atom, of Si, moved 0.53 Å)", "in the same DFT with AlGaN₂ ending in Al₂N₂, Ga₂N₂ at 1.6 Å, which ranks 0.14 J/m² behind: electron barrier 1.44 eV, hole barrier 2.95 eV, dipole +0.47 eV and work of separation 2.69 J/m², with a bare ionisation energy of 6.69 eV for AlGaN₂ and Ta–N nearest across (its joined cell's furthest atom, of Si, moved 0.34 Å)", "another pair of endings ties with the first, in this ranking or in the potential's alone, so its values could have come first"], "bonding": "shortest distance across 2.09 Å (Ta–N, the film's atom first); contacts within 1.17 times their covalent radii and 0.7 Å of both atoms' shortest: Ta–N 7.2 per nm² at 2.09–2.39 Å, Ta–Ga 7.2 per nm² at 2.61–2.86 Å, Si–Ga 3.6 per nm² at 2.62–2.67 Å", "structure": {"cell_A": [[5.088, 5.435, 0.0], [-5.088, 5.435, 0.0], [0.0, 0.0, 44.8]], "symbols": "Al Al N N Ga Ga N N Al Al N N Ga Ga N N Al Al N N Ga Ga N N Al Al N N Ga Ga N N Al Al N N Ga Ga N N Al Al N N Ga Ga N N Al Al N N Ga Ga N N Al Al N N Ga Ga N N Al Al N N Ga Ga N N Al Al N N Ga Ga N N Al Al N N Ga Ga N N Al Al N N Ga Ga N N Ta Si Ta Ta Si Ta Si Ta Ta Si Ta Ta Si Ta Si Ta Ta Si Ta Ta Si Ta Si Ta Ta Si Ta Ta Si Ta Si Ta Ta Si Ta Ta Si Ta Si Ta Ta Si Ta Ta Si Ta Si Ta", "substrate_atoms": 96, "positions_from_the_learned_potential_A": [[2.45, 3.44, 7.04], [-0.09, 7.43, 7.04], [0.69, 3.59, 6.83], [-1.85, 7.28, 6.83], [0.01, 9.97, 8.34], [-2.53, 6.33, 8.34], [3.14, 4.5, 8.4], [0.6, 0.94, 8.4], [2.55, 3.61, 9.99], [0.0, 7.25, 9.99], [0.65, 3.59, 9.96], [-1.89, 7.28, 9.96], [0.0, 9.96, 11.54], [-2.54, 6.35, 11.54], [3.13, 4.49, 11.54], [0.59, 0.94, 11.54], [2.54, 3.62, 13.1], [-0.0, 7.25, 13.1], [0.66, 3.58, 13.1], [-1.89, 7.29, 13.1], [-0.0, 9.95, 14.67], [-2.55, 6.35, 14.67], [3.12, 4.49, 14.67], [0.58, 0.94, 14.67], [2.54, 3.62, 16.25], [-0.0, 7.25, 16.25], [0.66, 3.58, 16.25], [-1.89, 7.29, 16.25], [-0.0, 9.95, 17.82], [-2.55, 6.35, 17.82], [3.12, 4.49, 17.82], [0.58, 0.94, 17.82], [2.55, 3.62, 19.38], [-0.0, 7.26, 19.38], [0.66, 3.58, 19.37], [-1.89, 7.29, 19.4], [-0.01, 9.97, 20.96], [-2.55, 6.35, 20.95], [3.13, 4.48, 20.97], [0.59, 0.94, 20.97], [2.53, 3.62, 22.53], [-0.01, 7.29, 22.52], [0.67, 3.57, 22.42], [-1.9, 7.28, 22.58], [-0.15, 9.89, 24.21], [-2.54, 6.27, 24.1], [2.97, 4.51, 24.14], [0.57, 0.88, 24.14], [-2.64, 3.44, 7.04], [-0.09, 1.99, 7.04], [0.69, 9.03, 6.83], [3.23, 7.28, 6.83], [0.01, 4.53, 8.34], [2.55, 6.33, 8.34], [-1.95, 4.5, 8.4], [0.6, 6.37, 8.4], [-2.54, 3.61, 9.99], [0.0, 1.82, 9.99], [0.65, 9.03, 9.96], [3.19, 7.28, 9.96], [0.0, 4.52, 11.54], [2.55, 6.35, 11.54], [-1.96, 4.49, 11.54], [0.59, 6.38, 11.54], [-2.54, 3.62, 13.1], [-0.0, 1.82, 13.1], [0.66, 9.02, 13.1], [3.2, 7.29, 13.1], [-0.0, 4.52, 14.67], [2.54, 6.35, 14.67], [-1.96, 4.49, 14.67], [0.58, 6.38, 14.67], [-2.54, 3.62, 16.25], [-0.0, 1.82, 16.25], [0.66, 9.02, 16.25], [3.2, 7.29, 16.25], [-0.0, 4.52, 17.82], [2.54, 6.35, 17.82], [-1.96, 4.49, 17.82], [0.58, 6.38, 17.82], [-2.56, 3.61, 19.36], [0.0, 1.81, 19.38], [0.64, 9.02, 19.4], [3.19, 7.28, 19.4], [-0.02, 4.53, 20.89], [2.54, 6.33, 20.94], [-1.98, 4.49, 20.93], [0.57, 6.39, 20.97], [-2.57, 3.61, 22.46], [0.03, 1.81, 22.53], [0.61, 9.05, 22.58], [3.23, 7.3, 22.52], [0.08, 4.63, 23.88], [2.61, 6.42, 24.1], [-1.85, 4.47, 23.93], [0.64, 6.48, 24.08], [-0.65, 5.51, 37.97], [-0.12, 0.8, 37.74], [2.26, 6.79, 37.46], [-3.32, 4.46, 37.66], [1.56, 4.28, 37.66], [-2.75, 7.24, 37.18], [-0.14, 7.92, 37.31], [-0.68, 3.1, 36.65], [3.73, 4.48, 36.15], [-1.9, 5.21, 35.59], [0.73, 5.71, 35.41], [1.5, 8.71, 35.33], [1.53, 3.28, 35.22], [-4.35, 6.22, 35.05], [3.18, 6.7, 34.83], [-1.34, 7.5, 34.45], [-0.71, 3.36, 33.76], [-0.14, 9.59, 33.41], [2.32, 4.64, 33.14], [1.55, 7.61, 32.99], [1.53, 2.17, 32.99], [-2.77, 5.14, 32.85], [-0.13, 5.61, 32.59], [-0.69, 0.96, 32.19], [-1.32, 7.69, 31.53], [-1.88, 3.04, 31.12], [0.75, 3.51, 30.86], [1.52, 6.48, 30.69], [-3.55, 6.49, 30.75], [0.74, 9.46, 30.61], [3.2, 4.5, 30.29], [-1.32, 5.29, 29.97], [-0.69, 1.17, 29.29], [-0.12, 7.38, 28.84], [-2.76, 7.86, 28.66], [1.54, 5.36, 28.36], [-3.57, 5.41, 28.52], [2.33, 8.38, 28.4], [-0.09, 3.35, 28.01], [-0.67, 9.64, 27.63], [-1.32, 5.47, 27.15], [3.27, 6.38, 26.74], [0.79, 1.32, 26.23], [1.6, 4.14, 25.97], [-3.57, 4.27, 26.28], [0.78, 7.24, 26.02], [-1.76, 7.75, 26.14], [-1.38, 3.25, 25.59]], "relaxed_positions_A": [[2.45, 3.44, 7.04], [-0.09, 7.43, 7.04], [0.69, 3.59, 6.83], [-1.85, 7.28, 6.83], [0.01, 9.97, 8.34], [-2.53, 6.33, 8.34], [3.14, 4.5, 8.4], [0.6, 0.94, 8.4], [2.55, 3.61, 9.99], [0.0, 7.25, 9.99], [0.65, 3.59, 9.96], [-1.89, 7.28, 9.96], [0.0, 9.96, 11.54], [-2.54, 6.35, 11.54], [3.13, 4.49, 11.54], [0.59, 0.94, 11.54], [2.54, 3.62, 13.1], [-0.0, 7.25, 13.1], [0.66, 3.58, 13.1], [-1.89, 7.29, 13.1], [-0.0, 9.95, 14.67], [-2.55, 6.35, 14.67], [3.12, 4.49, 14.67], [0.58, 0.94, 14.67], [2.54, 3.62, 16.25], [-0.0, 7.25, 16.25], [0.66, 3.58, 16.25], [-1.89, 7.29, 16.25], [-0.0, 9.95, 17.82], [-2.55, 6.35, 17.82], [3.12, 4.49, 17.82], [0.58, 0.94, 17.82], [2.55, 3.62, 19.39], [-0.0, 7.26, 19.39], [0.66, 3.59, 19.37], [-1.89, 7.29, 19.39], [-0.0, 9.98, 20.97], [-2.54, 6.36, 20.97], [3.14, 4.49, 20.96], [0.59, 0.95, 20.96], [2.54, 3.63, 22.55], [-0.01, 7.3, 22.54], [0.69, 3.58, 22.43], [-1.89, 7.29, 22.57], [-0.13, 9.93, 24.21], [-2.53, 6.27, 24.11], [3.0, 4.55, 24.13], [0.59, 0.89, 24.12], [-2.64, 3.44, 7.04], [-0.09, 1.99, 7.04], [0.69, 9.03, 6.83], [3.23, 7.28, 6.83], [0.01, 4.53, 8.34], [2.55, 6.33, 8.34], [-1.95, 4.5, 8.4], [0.6, 6.37, 8.4], [-2.54, 3.61, 9.99], [0.0, 1.82, 9.99], [0.65, 9.03, 9.96], [3.19, 7.28, 9.96], [0.0, 4.52, 11.54], [2.55, 6.35, 11.54], [-1.96, 4.49, 11.54], [0.59, 6.38, 11.54], [-2.54, 3.62, 13.1], [-0.0, 1.82, 13.1], [0.66, 9.02, 13.1], [3.2, 7.29, 13.1], [-0.0, 4.52, 14.67], [2.54, 6.35, 14.67], [-1.96, 4.49, 14.67], [0.58, 6.38, 14.67], [-2.54, 3.62, 16.25], [-0.0, 1.82, 16.25], [0.66, 9.02, 16.25], [3.2, 7.29, 16.25], [-0.0, 4.52, 17.82], [2.54, 6.35, 17.82], [-1.96, 4.49, 17.82], [0.58, 6.38, 17.82], [-2.55, 3.62, 19.37], [0.0, 1.82, 19.39], [0.65, 9.02, 19.4], [3.2, 7.28, 19.39], [-0.02, 4.53, 20.92], [2.54, 6.34, 20.96], [-1.97, 4.5, 20.92], [0.58, 6.39, 20.97], [-2.56, 3.62, 22.48], [0.04, 1.82, 22.55], [0.63, 9.06, 22.58], [3.23, 7.31, 22.49], [0.1, 4.63, 23.95], [2.62, 6.44, 24.11], [-1.82, 4.48, 23.92], [0.64, 6.5, 24.1], [-0.64, 5.46, 38.03], [-0.11, 0.75, 37.79], [2.27, 6.74, 37.52], [-3.31, 4.41, 37.71], [1.57, 4.22, 37.72], [-2.74, 7.19, 37.23], [-0.13, 7.87, 37.37], [-0.67, 3.05, 36.71], [3.74, 4.43, 36.2], [-1.89, 5.16, 35.64], [0.74, 5.66, 35.46], [1.51, 8.66, 35.39], [1.54, 3.23, 35.28], [-4.34, 6.17, 35.11], [3.19, 6.65, 34.89], [-1.33, 7.45, 34.51], [-0.7, 3.31, 33.81], [-0.13, 9.54, 33.46], [2.33, 4.58, 33.19], [1.56, 7.55, 33.05], [1.54, 2.12, 33.05], [-2.76, 5.09, 32.9], [-0.12, 5.56, 32.65], [-0.68, 0.91, 32.24], [-1.31, 7.64, 31.58], [-1.87, 2.99, 31.17], [0.76, 3.46, 30.92], [1.54, 6.41, 30.74], [-3.53, 6.43, 30.79], [0.77, 9.41, 30.64], [3.21, 4.43, 30.32], [-1.31, 5.21, 29.97], [-0.68, 1.11, 29.35], [-0.12, 7.33, 28.92], [-2.77, 7.79, 28.67], [1.53, 5.3, 28.37], [-3.58, 5.34, 28.52], [2.32, 8.32, 28.42], [-0.09, 3.3, 28.07], [-0.67, 9.58, 27.64], [-1.33, 5.38, 27.19], [3.29, 6.33, 26.8], [0.77, 1.28, 26.3], [1.6, 4.04, 26.0], [-3.57, 4.21, 26.28], [0.83, 7.19, 26.06], [-1.78, 7.66, 26.2], [-1.37, 3.21, 25.58]], "largest_force_eV_per_A": 0.058}, "run_times": ["structure search with the learned potential PET-MAD and D3 (144 atoms): 499 s on 16 vCPUs (Intel Xeon).", "r²SCAN+rVV10 potentials and edges of a bulk crystal in our DFT code (8 atoms): 5 s on 16 vCPUs (AMD EPYC).", "HSE06 band edges of a bulk crystal in our DFT code (8 atoms): 7 s on 16 vCPUs (AMD EPYC).", "r²SCAN+rVV10 relaxation of a slab in our DFT code, 7 runs (48 to 144 atoms): 39 to 265 s each on 16 vCPUs (AMD EPYC, Intel Xeon).", "r²SCAN+rVV10 single point of a slab in our DFT code, 7 runs (48 to 144 atoms): 26 to 259 s each on 16 vCPUs (AMD EPYC)."]}